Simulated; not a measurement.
{"material": "Im-3m Ta(110) on P2₁/m ZrSe₃(001)", "family": "metals on semiconductors and insulators", "design": {"substrate": "ZrSe3", "film": "Ta", "fit": 1}, "method": "One abrupt interface between two stoichiometric slabs in vacuum, at 0 K, with the film strained to the substrate. Indices are on the axes of each space group's standard setting. Each crystal was relaxed beforehand in r²SCAN+rVV10 in VASP. The learned potential PET-MAD ranked its faces and endings, and with D3 chose the arrangement, and but for magnetic metals and some other magnets set the film's thinning and inner displacements and each slab's far face, which DFT holds as they are. r²SCAN+rVV10 in our DFT code (PAW, 480 eV, dipole correction) relaxed up to 6 Å on each side of the interface, and the same atoms of each slab alone, for up to three pairs of endings. The values are those of the pair with the highest work of separation less the cost of its two cuts, which is the potential's less what the bare slabs gain in DFT. Band edges are those of the unstrained bulk crystals in HSE06, plus any spin–orbit shift from r²SCAN in VASP, lined up by the atoms' potentials in each slab's middle, and followed to the interface along any field there.", "check_against_measurements": {"summary": "The barriers were compared with published measurements on 249 pairs, whatever face was measured and with a pair's two barriers related by its measured gap, and were 0.45 eV off for electrons and 0.53 for holes (root mean square), with the largest misses on wide gaps. Their differences between two substrates under one metal beat predicting none, though for electrons only narrowly without the gaps of over 5 eV, but those between two metals on one substrate didn't: they were 0.44 eV off against 0.38, though 70% of those measured at 0.2 eV or more had the right sign. The works were compared with those of 62 pairs, mostly from liquid drops on ceramics or glass and then raised by 28% (the median by which the solid metals' calculated surface energies exceed their liquids' measured surface tensions), and were 0.76 J/m² too high on average, most of all on nitrides, SiC and diamond, and their differences were worse than predicting none (1.04 against 0.54 J/m²). The dipole is unchecked. Where two metals' barriers were calculated to differ by 0.65 eV or more, the measured difference was typically a third of that, so a ranking of metals is the calculation's, and may not hold in real contacts. The 25 electron barriers that were calculated at 0.6 eV or less, with 1.5 eV or more for holes, were 0.5 eV too low on average. About a fifth of the library was added after this comparison: most of its magnets, ordered alloys and semimetals, every crystal of over 24 atoms, and those with Pr, Nd or a noble gas. Eleven electron barriers with those metals, seven of them Cr's, were then 0.77 eV off, or 0.43 without Cr on BN, which was 2.2 eV too low. Three more were stopped unfinished.", "properties": {"electron barrier": {"bar": "missed, with an error in a change of substrate of 0.63 eV, against a bar of 0.40 and 1.31 for predicting no change", "least_change_taken_as_resolved": "0.65 eV"}, "hole barrier": {"bar": "missed, with an error in a change of substrate of 0.80 eV, against a bar of 0.40 and 1.71 for predicting no change", "least_change_taken_as_resolved": "0.8 eV"}}, "failed": {"a barrier's change between two metals on one substrate": "an error of 0.44 eV, against a bar of 0.40 and 0.38 for predicting no change", "work of separation": "an error in a change of 1.04 J/m², against a bar of 0.45 and 0.54 for predicting no change"}}, "known_limit": "Against measurements of liquid metals on crystals with a gap, this method's works of separation did worse than predicting no change. They are those of ideal, clean faces, and can be many times the measured ones, above all on diamond, SiC and nitrides.", "warnings": ["Nothing tests how far the two crystals would react in time, or whether this interface could be grown. Other faces, endings or oxygen contents can give very different values."], "caution": "Some of these results are doubtful; see the notes after them.", "substrate": {"formula": "ZrSe3", "space_group": "P2_1/m", "lattice_lengths_A": [5.418, 3.761, 9.544], "face": "(001)", "cells_in_the_ending": 1, "outer_planes_before_relaxing": "Se₂, Zr at 1.7 Å, Se at 2.6 Å", "on_the_relaxed_bare_face": "each element's outermost atom lies at a depth of 0.0 Å for Se and 1.6 Å for Zr", "hse06_gap_eV": 0.95, "r2scan_rvv10_gap_without_spin_orbit_coupling_eV": 0.56, "spin_orbit_coupling_included": true, "bare_ionisation_energy_eV": 5.7, "bare_electron_affinity_eV": 4.75}, "film": {"formula": "Ta", "space_group": "Im-3m", "lattice_lengths_A": [3.294, 3.294, 3.294], "face": "(110)", "cells_in_the_ending": 1, "outer_planes_before_relaxing": "Ta, Ta at 2.3 Å", "note": "The lattice lengths are the unstrained crystal's, and the bare levels the strained film's.", "bare_work_function_eV": 4.96}, "fit": "8 cells of Ta(110) on 3 of ZrSe₃(001), with [001] along [1-10], in 61.1 Å² and 112 atoms; the film is strained by +0.7% and −1.1% in the plane and +0.3% along its normal", "values": {"electron_barrier_eV": 0.04, "hole_barrier_eV": 0.91, "work_of_separation_J_per_m2": 3.24, "shortest_distance_across_A": 2.51, "interface_dipole_eV": 0.18}, "standard_errors": {"electron_barrier_eV": 0.2, "hole_barrier_eV": 0.2, "interface_dipole_eV": 0.2}, "definitions": {"electron_barrier_eV": "The substrate's conduction edge less the Fermi level.", "hole_barrier_eV": "The Fermi level less the substrate's valence edge.", "work_of_separation_J_per_m2": "The energy to part the interface into two relaxed slabs, with the film still strained.", "shortest_distance_across_A": "The shortest distance between an atom of the substrate and one of the film.", "interface_dipole_eV": "How far joining raises the film's levels against the substrate's, from where a common vacuum level puts them.", "standard_errors": "Rough allowances for tied endings, a field in a slab, charge in r²SCAN's bands or a semimetal's gap on the k-mesh. They aren't statistical, and leave out the method's own error."}, "search": ["the learned potential PET-MAD, with D3's dispersion, relaxed 32 placings, and has a work of separation of 3.46 J/m² for this one", "ZrSe₃ ends, before relaxing and in one cell of its face, in Se₂, Zr at 1.7 Å, Se at 2.6 Å"], "other_endings": [], "bonding": "shortest distance across 2.51 Å (Ta–Se, the film's atom first); contacts within 1.17 times their covalent radii and 0.7 Å of both atoms' shortest: Ta–Se 32.7 per nm² at 2.51–3.06 Å", "structure": {"cell_A": [[3.761, 5.418, 0.0], [-7.522, 5.418, 0.0], [0.0, 0.0, 50.4]], "symbols": "Se Se Zr Se Se Zr Se Se Se Se Zr Se Se Zr Se Se Se Se Zr Se Se Zr Se Se Se Se Zr Se Se Zr Se Se Se Se Zr Se Se Zr Se Se Se Se Zr Se Se Zr Se Se Se Se Zr Se Se Zr Se Se Se Se Zr Se Se Zr Se Se Se Se Zr Se Se Zr Se Se Ta Ta Ta Ta Ta Ta Ta Ta Ta Ta Ta Ta Ta Ta Ta Ta Ta Ta Ta Ta Ta Ta Ta Ta Ta Ta Ta Ta Ta Ta Ta Ta Ta Ta Ta Ta Ta Ta Ta Ta", "substrate_atoms": 72, "positions_from_the_learned_potential_A": [[-6.58, 5.23, 6.88], [-2.83, 7.57, 6.91], [-0.94, 6.4, 8.53], [-4.7, 3.69, 9.52], [-2.82, 6.4, 10.51], [-2.82, 9.11, 11.5], [-0.94, 7.91, 13.1], [-4.7, 4.84, 13.16], [-2.82, 6.47, 16.34], [-2.82, 8.83, 16.4], [-0.94, 7.63, 18.0], [-4.7, 4.92, 18.97], [-2.82, 7.63, 19.99], [-6.58, 4.92, 20.96], [-4.7, 3.72, 22.57], [-0.94, 6.08, 22.62], [-2.82, 7.71, 25.8], [-2.82, 10.06, 25.86], [-4.7, 3.45, 27.46], [-0.99, 6.13, 28.47], [-2.83, 8.84, 29.5], [-2.9, 5.98, 30.42], [-2.69, 9.87, 32.59], [-1.06, 6.89, 32.15], [0.94, 5.23, 6.88], [0.93, 2.16, 6.91], [-4.7, 6.4, 8.53], [-4.7, 9.11, 9.52], [-6.58, 6.4, 10.51], [0.94, 3.69, 11.5], [-4.7, 7.91, 13.1], [2.82, 4.84, 13.16], [-6.58, 6.47, 16.34], [0.94, 3.41, 16.4], [-4.7, 7.63, 18.0], [2.82, 4.92, 18.97], [0.94, 2.21, 19.99], [0.94, 4.92, 20.96], [-4.7, 9.14, 22.57], [-4.7, 6.08, 22.62], [0.94, 2.29, 25.8], [0.94, 4.64, 25.86], [-4.7, 8.86, 27.46], [-4.72, 6.16, 28.47], [0.94, 3.46, 29.46], [-6.51, 6.09, 30.45], [1.48, 4.72, 32.39], [-4.58, 7.13, 32.37], [-2.82, 5.23, 6.88], [-2.83, 2.16, 6.91], [-0.94, 0.98, 8.53], [-0.94, 3.69, 9.52], [0.94, 6.4, 10.51], [-2.82, 3.69, 11.5], [-0.94, 2.49, 13.1], [-0.94, 4.84, 13.16], [0.94, 6.47, 16.34], [-2.82, 3.41, 16.4], [-0.94, 2.21, 18.0], [-0.94, 4.92, 18.97], [-2.82, 2.21, 19.99], [-2.82, 4.92, 20.96], [-0.94, 3.72, 22.57], [2.82, 6.08, 22.62], [-2.82, 2.29, 25.8], [-2.82, 4.64, 25.86], [-0.94, 3.45, 27.46], [-0.86, 0.74, 28.49], [-2.82, 3.39, 29.44], [0.94, 6.15, 30.29], [-3.1, 4.17, 32.4], [-0.65, 2.05, 32.13], [-5.55, 5.83, 43.52], [-4.61, 7.18, 41.31], [-5.56, 5.83, 38.94], [-4.61, 7.19, 36.67], [-5.52, 5.85, 34.48], [-1.79, 3.12, 43.52], [-0.85, 4.47, 41.31], [-1.79, 3.12, 38.94], [-0.85, 4.48, 36.58], [-1.77, 3.11, 34.32], [1.03, 3.12, 43.52], [1.97, 4.47, 41.31], [1.03, 3.12, 38.94], [1.94, 4.48, 36.57], [0.99, 3.05, 34.19], [-3.67, 8.54, 43.52], [-2.73, 9.89, 41.31], [-3.67, 8.54, 38.94], [-2.74, 9.89, 36.66], [-3.73, 8.54, 34.45], [-2.73, 5.83, 43.52], [-1.79, 7.18, 41.31], [-2.73, 5.83, 38.94], [-1.78, 7.19, 36.58], [-2.71, 5.91, 34.19], [0.09, 5.83, 43.52], [1.03, 7.18, 41.31], [0.09, 5.83, 38.94], [1.03, 7.19, 36.59], [0.1, 5.84, 34.33], [2.91, 5.83, 43.52], [0.09, 1.77, 41.31], [2.91, 5.83, 38.94], [0.07, 1.77, 36.59], [2.95, 5.83, 34.2], [-0.85, 8.54, 43.52], [-3.67, 4.47, 41.31], [-0.85, 8.54, 38.94], [-3.65, 4.47, 36.56], [-0.89, 8.58, 34.19]], "relaxed_positions_A": [[-6.58, 5.23, 6.88], [-2.83, 7.57, 6.91], [-0.94, 6.4, 8.53], [-4.7, 3.69, 9.52], [-2.82, 6.4, 10.51], [-2.82, 9.11, 11.5], [-0.94, 7.91, 13.1], [-4.7, 4.84, 13.16], [-2.82, 6.47, 16.34], [-2.82, 8.83, 16.4], [-0.94, 7.63, 18.0], [-4.7, 4.92, 18.97], [-2.82, 7.63, 19.99], [-6.58, 4.92, 20.96], [-4.7, 3.72, 22.57], [-0.94, 6.08, 22.62], [-2.82, 7.71, 25.8], [-2.82, 10.06, 25.86], [-4.7, 3.45, 27.46], [-1.0, 6.12, 28.45], [-2.83, 8.83, 29.5], [-2.92, 6.01, 30.41], [-2.71, 9.9, 32.58], [-1.06, 6.9, 32.16], [0.94, 5.23, 6.88], [0.93, 2.16, 6.91], [-4.7, 6.4, 8.53], [-4.7, 9.11, 9.52], [-6.58, 6.4, 10.51], [0.94, 3.69, 11.5], [-4.7, 7.91, 13.1], [2.82, 4.84, 13.16], [-6.58, 6.47, 16.34], [0.94, 3.41, 16.4], [-4.7, 7.63, 18.0], [2.82, 4.92, 18.97], [0.94, 2.21, 19.99], [0.94, 4.92, 20.96], [-4.7, 9.14, 22.57], [-4.7, 6.08, 22.62], [0.94, 2.29, 25.8], [0.94, 4.64, 25.86], [-4.7, 8.86, 27.46], [-4.73, 6.17, 28.44], [0.94, 3.46, 29.47], [-6.47, 6.14, 30.47], [1.48, 4.75, 32.41], [-4.59, 7.18, 32.32], [-2.82, 5.23, 6.88], [-2.83, 2.16, 6.91], [-0.94, 0.98, 8.53], [-0.94, 3.69, 9.52], [0.94, 6.4, 10.51], [-2.82, 3.69, 11.5], [-0.94, 2.49, 13.1], [-0.94, 4.84, 13.16], [0.94, 6.47, 16.34], [-2.82, 3.41, 16.4], [-0.94, 2.21, 18.0], [-0.94, 4.92, 18.97], [-2.82, 2.21, 19.99], [-2.82, 4.92, 20.96], [-0.94, 3.72, 22.57], [2.82, 6.08, 22.62], [-2.82, 2.29, 25.8], [-2.82, 4.64, 25.86], [-0.94, 3.45, 27.46], [-0.87, 0.73, 28.5], [-2.81, 3.4, 29.44], [0.91, 6.16, 30.29], [-3.12, 4.21, 32.41], [-0.63, 2.11, 32.18], [-5.55, 5.86, 43.54], [-4.61, 7.21, 41.33], [-5.55, 5.86, 38.96], [-4.61, 7.21, 36.69], [-5.52, 5.89, 34.46], [-1.79, 3.15, 43.54], [-0.85, 4.51, 41.33], [-1.79, 3.15, 38.96], [-0.86, 4.51, 36.67], [-1.8, 3.14, 34.33], [1.03, 3.15, 43.54], [1.97, 4.51, 41.33], [1.03, 3.15, 38.96], [1.95, 4.5, 36.63], [0.95, 3.1, 34.24], [-3.67, 8.57, 43.54], [-2.73, 9.92, 41.33], [-3.67, 8.57, 38.96], [-2.74, 9.92, 36.68], [-3.74, 8.56, 34.45], [-2.73, 5.86, 43.54], [-1.79, 7.21, 41.33], [-2.73, 5.86, 38.96], [-1.78, 7.22, 36.62], [-2.7, 5.92, 34.24], [0.09, 5.86, 43.54], [1.03, 7.21, 41.33], [0.09, 5.86, 38.96], [1.03, 7.22, 36.68], [0.09, 5.88, 34.33], [2.91, 5.86, 43.54], [0.09, 1.8, 41.33], [2.91, 5.86, 38.96], [0.07, 1.8, 36.63], [2.92, 5.86, 34.26], [-0.85, 8.57, 43.54], [-3.67, 4.51, 41.33], [-0.85, 8.57, 38.96], [-3.67, 4.51, 36.62], [-0.88, 8.6, 34.23]], "largest_force_eV_per_A": 0.032}, "notes_on_the_results": {"warnings": ["The Fermi level has reached r²SCAN's own conduction band, whose carriers hold it back, so the barriers are less sure. The edges are read just behind the relaxed atoms.", "The joined cell has rearranged, moving an atom of Se in ZrSe₃ by 2.3 Å, and another search could end elsewhere.", "The crystals have begun to react or mix, and the values include that. These atoms have lost at least half of their shortest bonds to their own crystal, and are bonded to the other: 6 Se of ZrSe₃ (from Se to Ta)."]}, "run_times": ["structure search with the learned potential PET-MAD and D3 (112 atoms): 159 s on 16 vCPUs (Intel Xeon).", "r²SCAN+rVV10 potentials and edges of a bulk crystal in our DFT code (8 atoms): 10 s on 16 vCPUs (AMD EPYC).", "HSE06 band edges of a bulk crystal in our DFT code (8 atoms): 9 s on 16 vCPUs (AMD EPYC).", "r²SCAN+rVV10 relaxation of a slab in our DFT code, 3 runs (40 to 112 atoms): 93 to 539 s each on 16 vCPUs (Intel Xeon).", "r²SCAN+rVV10 single point of a slab in our DFT code, 3 runs (40 to 112 atoms): 76 to 521 s each on 16 vCPUs (Intel Xeon)."]}